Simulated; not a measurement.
{"material": "amorphous Si₆₁Al₂₉Ti₁₀ oxide", "family": "silicate, aluminate and oxynitride glasses", "design": {"Al": 29, "Mg": 0, "Sr": 0, "La": 0, "Y": 0, "Sc": 0, "Ta": 0, "Ti": 10, "nitrogen": 0}, "nominal_atomic_percent": {"Si": 21.37, "Al": 10.16, "Ti": 3.5, "O": 64.97}, "method": "One small cell of this glass, which a learned potential quenched from the melt. r²SCAN in the DFT code relaxed the atoms without spin, in a cell whose volume the potential had set, and HSE06 was run on the result. A gap lies between a cell's highest filled and lowest empty levels at Γ, so tail and defect states count. The formation energy is from the elements' crystals and O₂ and N₂ molecules, with no correction. The quench is many orders of magnitude faster than any real melt's, and the glass has no hydrogen or pores, so a deposited film may be denser or lighter. This composition may crystallise or unmix when it is really melted.", "check_against_measurements": "None of these values has been checked against measurements.", "atoms_in_the_cell": {"Al": 8, "O": 52, "Si": 17, "Ti": 3}, "shows_crystalline_order": false, "formation_energy_ev_per_atom": -2.958, "r2scan_gap_ev": 3.01, "hse06_gap_ev": 4.431, "relaxation": {"converged": true, "steps": 6, "energy_change_ev": -0.167, "largest_force_left_ev_per_angstrom": 0.039}, "structure_from_the_learned_potential": {"cubic_cell_side_angstrom": 10.49, "positions_angstrom": {"Al": [[9.648, 6.76, 9.371], [9.707, 4.514, 6.682], [1.969, 3.122, 5.588], [9.589, 1.082, 5.778], [2.927, 5.722, 0.262], [7.336, 2.384, 9.76], [5.472, 4.892, 0.461], [6.592, 0.328, 7.338]], "O": [[6.27, 5.846, 1.678], [5.427, 7.561, 4.204], [1.753, 5.474, 1.724], [1.186, 4.169, 6.822], [1.988, 3.543, 3.875], [4.011, 7.974, 8.71], [5.147, 0.466, 8.289], [3.022, 0.617, 2.158], [4.83, 4.6, 3.981], [0.959, 1.691, 6.014], [6.13, 1.485, 0.076], [9.872, 8.35, 8.766], [8.043, 6.211, 9.516], [10.186, 5.548, 8.132], [4.865, 9.628, 0.058], [3.117, 8.404, 5.655], [4.806, 2.071, 3.691], [5.285, 9.77, 5.923], [9.769, 10.323, 4.57], [2.317, 9.64, 10.382], [6.139, 6.176, 7.864], [8.958, 2.081, 10.25], [3.505, 1.401, 10.183], [3.934, 6.119, 6.836], [10.007, 0.093, 7.344], [3.179, 0.349, 4.768], [9.174, 2.86, 6.093], [5.154, 9.999, 3.291], [9.762, 5.242, 2.652], [9.505, 7.659, 3.787], [0.955, 1.295, 0.718], [7.642, 5.778, 4.114], [6.328, 3.26, 5.652], [7.434, 9.204, 4.334], [7.165, 2.065, 8.034], [4.499, 5.59, 9.627], [7.654, 1.05, 5.988], [1.556, 6.764, 6.877], [10.369, 6.489, 0.389], [3.948, 4.588, 1.348], [2.736, 10.444, 7.305], [7.972, 4.356, 7.42], [3.348, 7.377, 0.679], [7.621, 9.618, 8.025], [0.168, 3.815, 0.555], [2.698, 6.144, 4.42], [9.902, 5.452, 5.281], [3.683, 3.055, 5.904], [6.65, 4.104, 9.76], [2.048, 5.41, 9.242], [0.752, 2.195, 8.866], [9.088, 8.392, 6.233]], "Si": [[4.024, 0.668, 3.412], [4.904, 3.193, 4.884], [9.105, 9.181, 7.658], [5.854, 9.107, 4.434], [3.623, 8.62, 10.21], [4.954, 0.646, 9.868], [7.215, 5.235, 8.605], [1.319, 5.479, 7.837], [9.253, 6.046, 3.969], [3.563, 9.888, 6.023], [8.996, 8.918, 4.688], [7.558, 2.707, 6.563], [2.429, 0.62, 0.639], [0.171, 5.246, 1.322], [4.604, 6.511, 8.268], [2.826, 6.849, 5.872], [0.039, 2.357, 10.358]], "Ti": [[2.92, 4.831, 3.125], [1.21, 0.923, 7.643], [6.03, 6.003, 3.435]]}}, "structure_relaxed_by_dft": {"cubic_cell_side_angstrom": 10.49, "positions_angstrom": {"Al": [[9.633, 6.801, 9.391], [9.689, 4.523, 6.69], [1.989, 3.151, 5.609], [9.51, 1.071, 5.736], [2.939, 5.726, 0.275], [7.352, 2.377, 9.761], [5.464, 4.88, 0.482], [6.593, 0.291, 7.31]], "O": [[6.3, 5.793, 1.704], [5.404, 7.557, 4.124], [1.744, 5.464, 1.724], [1.18, 4.197, 6.825], [2.033, 3.548, 3.874], [4.007, 7.959, 8.742], [5.159, 0.455, 8.269], [3.076, 0.646, 2.143], [4.802, 4.607, 3.99], [0.964, 1.708, 5.992], [6.123, 1.497, 0.066], [9.906, 8.38, 8.772], [8.026, 6.263, 9.486], [10.172, 5.556, 8.149], [4.858, 9.64, 0.065], [3.093, 8.413, 5.637], [4.824, 2.078, 3.715], [5.273, 9.748, 5.908], [9.747, 10.322, 4.541], [2.315, 9.621, 10.422], [6.118, 6.162, 7.86], [8.985, 2.077, 10.219], [3.51, 1.386, 10.163], [3.902, 6.123, 6.856], [9.985, 0.107, 7.302], [3.189, 0.363, 4.754], [9.162, 2.855, 6.094], [5.192, 10.022, 3.282], [9.765, 5.213, 2.653], [9.51, 7.651, 3.76], [0.98, 1.312, 0.739], [7.65, 5.784, 4.122], [6.323, 3.278, 5.671], [7.433, 9.144, 4.416], [7.172, 2.046, 8.038], [4.497, 5.579, 9.643], [7.622, 1.067, 5.968], [1.518, 6.788, 6.885], [10.354, 6.501, 0.405], [3.94, 4.588, 1.361], [2.71, 10.442, 7.28], [7.96, 4.361, 7.431], [3.378, 7.37, 0.717], [7.632, 9.588, 7.98], [0.177, 3.83, 0.512], [2.653, 6.122, 4.468], [9.892, 5.454, 5.275], [3.693, 3.065, 5.932], [6.673, 4.116, 9.78], [2.046, 5.457, 9.241], [0.782, 2.143, 8.86], [9.172, 8.368, 6.223]], "Si": [[4.056, 0.677, 3.409], [4.907, 3.206, 4.893], [9.122, 9.156, 7.639], [5.852, 9.085, 4.415], [3.632, 8.612, 10.25], [4.96, 0.637, 9.852], [7.21, 5.249, 8.617], [1.296, 5.503, 7.853], [9.261, 6.045, 3.953], [3.56, 9.896, 6.005], [9.016, 8.895, 4.689], [7.548, 2.709, 6.584], [2.446, 0.615, 0.639], [0.165, 5.246, 1.31], [4.594, 6.505, 8.284], [2.801, 6.865, 5.903], [0.065, 2.347, 10.355]], "Ti": [[2.895, 4.87, 3.135], [1.172, 0.898, 7.597], [6.045, 5.978, 3.44]]}}, "run_times": ["a learned potential's quench at 7 K/ps in LAMMPS, 4 melts to a run, 4 runs (397 to 402 atoms): 4,614 to 5,121 s each on 4 vCPUs (AMD EPYC).", "a learned potential's quench of 6 small cells in LAMMPS (80 atoms): 282 s on 4 vCPUs (AMD EPYC).", "r²SCAN relaxation, 6 runs (77 to 80 atoms): 25 to 66 s each on 16 vCPUs (AMD EPYC, Intel Xeon).", "r²SCAN single point, 6 runs (77 to 80 atoms): 8 to 13 s each on 16 vCPUs (AMD EPYC).", "HSE06 single point, 6 runs (77 to 80 atoms): 17 to 24 s each on 16 vCPUs (AMD EPYC, Intel Xeon)."]}